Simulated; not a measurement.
{"series": "Selective deposition: HfCl₄ [hafnium tetrachloride] on a layer of triazole [1,2,4-triazole] on each surface", "what_changes": "the surface", "about": "These values are gathered from the members' own records, and the series may have further members that aren't given here. A pair of members is compared in the methods that have both. The methods disagree on it if two put it in opposite orders, each by more than any stated margin, and it's otherwise too close to tell if one is within that margin. Signs are counted likewise. A percentage is null where the mean size is within the margin. Agreement between methods doesn't show that they're right.", "quantities": [{"quantity": "the whole precursor's adsorption energy on the full layer, in eV", "methods_and_checks": ["Plane-wave PAW DFT on slabs in the DFT code. Learned potentials proposed the structures, r²SCAN+rVV10 converged them, and any other method is a single point on those. Energies have no zero-point terms. Each member has the fastest of its searched reactions, by transition-state theory at 250 °C and 10 Pa, so the sort can change along the series. A product can fall back until its by-product leaves, or until a further step uses it up, which is assumed to take a second. An H atom that splits off an arriving molecule on a metal is assumed not to return. The layer is one packing in a small periodic cell, on an ideal slab, and a missing molecule repeats in every cell. A real layer has a range of gaps, and boundaries and dirt, and can spread aside to make room. A co-reactant can also change it, as by hydrolysing a silane's remaining ligands. So these numbers don't say whether a real film grows. No barrier in a layer has been checked against a measurement. Forty cases on layers were searched again, from another seed and with twice the effort. In r²SCAN+rVV10, 76 bound states moved by 0.06 eV on average (5% of the binding), and three were lower by 0.2 to 0.9 eV. 126 reactions' tops moved by 0.15 eV (13% of their mean distance from the gas's level): 12 were lower by 0.2 to 1.3 eV, and 14 higher by 0.2 to 1.0. So the fastest rate at 250 °C moved over a hundredfold on 17 of 75 faces. Both searches share their potentials and their rules for sites, and can miss the same path. These are calculated steps on ideal slabs, and no forecast of whether or where a film grows, even where the methods agree. A rule that we built on such steps called 22 of 50 published cases of selective deposition rightly (44%), where always saying “no selectivity” gets 25."], "members": [{"member": "amorphous SiO₂ with 4.1 OH per nm²", "r²SCAN+rVV10": -1.59, "rev-vdW-DF2": -1.34, "optB88-vdW": -1.55, "HSE06-D3(BJ)": -1.56, "ωB97M-V": -1.74}, {"member": "bare Cu(111)", "r²SCAN+rVV10": -1.67, "rev-vdW-DF2": -1.48, "optB88-vdW": -1.7}, {"member": "bare Ru(0001)", "r²SCAN+rVV10": -2.68, "rev-vdW-DF2": -2.16, "optB88-vdW": -2.34}, {"member": "bare W(110)", "r²SCAN+rVV10": -1.66, "rev-vdW-DF2": -1.52, "optB88-vdW": -1.71}]}, {"quantity": "the energy of the fastest reaction's top on the full layer, from the reactants, in eV"}, {"quantity": "the whole precursor's adsorption energy on the layer with one molecule missing, in eV", "methods_and_checks": ["Plane-wave PAW DFT on slabs in the DFT code. Learned potentials proposed the structures, r²SCAN+rVV10 converged them, and any other method is a single point on those. Energies have no zero-point terms. Each member has the fastest of its searched reactions, by transition-state theory at 250 °C and 10 Pa, so the sort can change along the series. A product can fall back until its by-product leaves, or until a further step uses it up, which is assumed to take a second. An H atom that splits off an arriving molecule on a metal is assumed not to return. The layer is one packing in a small periodic cell, on an ideal slab, and a missing molecule repeats in every cell. A real layer has a range of gaps, and boundaries and dirt, and can spread aside to make room. A co-reactant can also change it, as by hydrolysing a silane's remaining ligands. So these numbers don't say whether a real film grows. No barrier in a layer has been checked against a measurement. Forty cases on layers were searched again, from another seed and with twice the effort. In r²SCAN+rVV10, 76 bound states moved by 0.06 eV on average (5% of the binding), and three were lower by 0.2 to 0.9 eV. 126 reactions' tops moved by 0.15 eV (13% of their mean distance from the gas's level): 12 were lower by 0.2 to 1.3 eV, and 14 higher by 0.2 to 1.0. So the fastest rate at 250 °C moved over a hundredfold on 17 of 75 faces. Both searches share their potentials and their rules for sites, and can miss the same path. These are calculated steps on ideal slabs, and no forecast of whether or where a film grows, even where the methods agree. A rule that we built on such steps called 22 of 50 published cases of selective deposition rightly (44%), where always saying “no selectivity” gets 25."], "members": [{"member": "amorphous SiO₂ with 4.1 OH per nm²", "r²SCAN+rVV10": -1.69, "rev-vdW-DF2": -1.46, "optB88-vdW": -1.65, "HSE06-D3(BJ)": -1.71, "ωB97M-V": -1.81}, {"member": "bare Cu(111)", "r²SCAN+rVV10": -1.92, "rev-vdW-DF2": -1.46, "optB88-vdW": -1.69}, {"member": "bare Ru(0001)", "r²SCAN+rVV10": -2.81, "rev-vdW-DF2": -2.28, "optB88-vdW": -2.33}, {"member": "bare W(110)", "r²SCAN+rVV10": -3.39, "rev-vdW-DF2": -3.04, "optB88-vdW": -3.03}]}, {"quantity": "the energy of the fastest reaction's top on the layer with one molecule missing, from the reactants, in eV"}]}